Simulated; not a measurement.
{"formula": "TiMnAl2", "space_group": "Cmcm", "property": "orbital make-up of the electronic states", "method": {"name": "r²SCAN, with Löwdin's projections of the states", "program": "our DFT code", "known_error": "In our tests on 61 crystals, our DFT code and VASP agreed within 0.05 eV on a centre and 1 point on a share nine times in ten, but another choice of orbitals often changes a share by 10 to 60% of itself, and typically moves a centre by 0.1 eV, or by 0.3 for an early metal's d and 0.7 for a metal's p."}, "notes": ["Our DFT code projects the states on free atoms' orbitals, made orthogonal by Löwdin's method, and our own script averages over energy, so counts and shares are approximate.", "A shell's centre is the mean energy of the middle 80% of its filled states, over all its element's atoms, and its marks are the means around their 10% and 90% points. Its count includes its share of the bonds, so a formally empty shell has one too.", "Energies are from the Fermi level, and states are counted down to −12 eV, or −17 for Ti 3d and Al 3p. A shell may have gaps between its marks, so its centre is a mean and needn't be a level. Weight in a distant band can pull a mark far out, and the centre too.", "Densities of states are of both spins, and are converged to about 5%, except beside narrow peaks and in dips. Those at the Fermi level are averaged over about 0.1 eV, so beside a steep edge they take in its tail.", "The rest of the states lies in shells that aren't named, such as most elements' outer s, or in no orbital, as between the atoms. Most metals' empty p shells aren't projected on, so their neighbours' counts and shares take in part of that weight.", "The remaining notes are on the crystal's structure and ground state.", "r²SCAN can give a metal moments that are too large, or that the real one lacks, and can choose the wrong order."], "values": {"filled_shells": {"Ti 3d": {"electrons_per_atom": 2.9, "centre_eV": -1.65, "lower_mark_eV": -4.3, "upper_mark_eV": -0.4}, "Mn 3d": {"electrons_per_atom": 5.8, "centre_eV": -2.99, "lower_mark_eV": -4.4, "upper_mark_eV": -1.1}, "Al 3p": {"electrons_per_atom": 2.5, "centre_eV": -3.34, "lower_mark_eV": -6.9, "upper_mark_eV": -1.0}}, "states_at_the_fermi_level_per_eV_per_atom": 0.32, "mean_states_per_eV_per_atom_in_ranges_from_the_fermi_level": {"−1.5 to 0 eV": 0.64, "−0.3 to 0 eV": 0.3, "0 to 0.3 eV": 0.45, "0 to 1.5 eV": 0.96}, "shares_at_the_fermi_level_percent": {"Ti 3d": 50, "Mn 3d": 29, "Al 3p": 12, "the rest": 9}, "states_at_the_fermi_level_per_eV_per_atom_of_its_element": {"Ti 3d": 0.63, "Mn 3d": 0.36, "Al 3p": 0.077}}, "structure": {"cell": {"a": 4.07, "b": 9.538, "c": 6.47}, "sites": [["Ti", "4c", 0, 0.0768, 0.25], ["Mn", "4c", 0, 0.7929, 0.25], ["Al", "8f", 0, 0.3692, 0.0494]], "relaxed_in": "r²SCAN", "starting_structure": "a guess, made by putting other elements into a known structure and scaling its cell"}, "ground_state": {"method": "r²SCAN", "program": "our DFT code", "energy_above_hull_meV_per_atom": 149, "magnetic_order": "ferrimagnetic"}, "notes_on_the_results": {"notes": ["Within 1.5 eV of the Fermi level the density of states, per eV and atom and averaged over about 0.1 eV, is highest (1.26) at +0.75 eV. Within 1.5 eV of the Fermi level it is lowest (0.28) at −0.10 eV."]}, "run_times": {"this_property": ["Our DFT code, r²SCAN single point with density of states (8 atoms, 600 k-points, 3,240-point k-mesh for the density of states, spin-polarised): 1.7 min on 16 vCPUs (Intel Xeon)."]}}